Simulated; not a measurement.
{"series": "Pairs of a vacancy of Ca with a defect on a site of Ca in fluorite-type CaF2, at the charge 0", "what_changes": "the partner", "about": "These values are gathered from the members' own records, and the series may have further members that aren't given here. A pair of members is compared in the methods that have both. The methods disagree on it if two put it in opposite orders, each by more than any stated margin, and it's otherwise too close to tell if one is within that margin. Signs are counted likewise. A percentage is null where the mean size is within the margin. Agreement between methods doesn't show that they're right.", "quantities": [{"quantity": "the relaxation volume, in Å³", "methods_and_checks": ["Plane-wave PAW DFT, from supercells' stresses, with each method on its own lattice. Against measurements, and as a share of their mean size, HSE06 missed the volumes of 12 dopants in Si, Ge, GaAs and diamond by 20% on average, the pressure shifts of 16 levels in Si, Ge, GaAs and InP by 19%, and the traceless dipoles of 6 defects in Si and diamond by 26%, with every clear sign right. Most of those levels' shifts are largely the band's own. No other host was checked, and so no oxide or nitride."], "members": [{"member": "La on a site of Ca", "HSE06": 16.1, "r²SCAN": 14.9, "HSEsol": 15.2}, {"member": "Y on a site of Ca", "HSE06": 6.2, "r²SCAN": 4.9, "HSEsol": 5.5}], "agreement": {"margin": 0.7, "all methods": {"on_each_member's_sign": {"agree": 2, "disagree": 0}, "on_each_pair's_order": {"agree": 1, "disagree": 0}}, "r²SCAN against HSE06": {"on_each_member's_sign": {"agree": 2, "disagree": 0}, "on_each_pair's_order": {"agree": 1, "disagree": 0}, "mean_difference": -1.25, "mean_absolute_difference_as_percent_of_the_mean_size": 11.2, "mean_absolute_difference_in_changes_between_members_as_percent_of_their_mean_size": 1.0}, "HSEsol against HSE06": {"on_each_member's_sign": {"agree": 2, "disagree": 0}, "on_each_pair's_order": {"agree": 1, "disagree": 0}, "mean_difference": -0.8, "mean_absolute_difference_as_percent_of_the_mean_size": 7.2, "mean_absolute_difference_in_changes_between_members_as_percent_of_their_mean_size": 2.0}}}]}